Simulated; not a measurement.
{"material": "amorphous Si₅₀Ta₂₈Al₂₂ oxide", "family": "silicate, aluminate and oxynitride glasses", "design": {"Al": 22, "Mg": 0, "Sr": 0, "La": 0, "Y": 0, "Sc": 0, "Ta": 28, "Ti": 0, "nitrogen": 0}, "nominal_atomic_percent": {"Si": 16.5, "Ta": 9.24, "Al": 7.26, "O": 67.0}, "method": "One small cell of this glass, which a learned potential quenched from the melt. r²SCAN in the DFT code relaxed the atoms without spin, in a cell whose volume the potential had set, and HSE06 was run on the result. A gap lies between a cell's highest filled and lowest empty levels at Γ, so tail and defect states count. The formation energy is from the elements' crystals and O₂ and N₂ molecules, with no correction. The quench is many orders of magnitude faster than any real melt's, and the glass has no hydrogen or pores, so a deposited film may be denser or lighter. This composition may crystallise or unmix when it is really melted.", "check_against_measurements": "None of these values has been checked against measurements.", "atoms_in_the_cell": {"Al": 5, "O": 53, "Si": 14, "Ta": 7}, "shows_crystalline_order": false, "formation_energy_ev_per_atom": -2.942, "r2scan_gap_ev": 3.691, "hse06_gap_ev": 4.857, "relaxation": {"converged": true, "steps": 8, "energy_change_ev": -0.269, "largest_force_left_ev_per_angstrom": 0.031}, "structure_from_the_learned_potential": {"cubic_cell_side_angstrom": 10.724, "positions_angstrom": {"Al": [[4.856, 2.892, 7.462], [9.261, 9.275, 0.713], [7.195, 6.171, 3.967], [2.656, 7.077, 1.307], [3.807, 1.539, 2.741]], "O": [[5.218, 0.871, 3.489], [9.714, 9.469, 4.408], [2.962, 8.604, 0.506], [10.164, 2.516, 7.476], [2.134, 1.167, 6.598], [1.306, 6.349, 0.423], [3.975, 0.053, 9.889], [7.194, 1.117, 10.355], [2.06, 7.661, 8.026], [5.981, 6.64, 2.749], [10.549, 8.782, 10.357], [6.489, 3.184, 7.018], [8.81, 3.231, 5.403], [9.987, 7.28, 8.177], [5.288, 9.77, 0.979], [1.928, 9.392, 4.646], [8.995, 8.411, 2.167], [5.049, 4.937, 9.393], [4.293, 2.754, 1.456], [3.04, 0.336, 1.692], [5.986, 10.273, 5.709], [7.936, 7.603, 4.542], [9.371, 0.269, 0.969], [5.735, 7.116, 10.662], [10.413, 1.213, 5.139], [7.07, 6.622, 8.511], [6.49, 4.773, 1.005], [9.551, 2.235, 9.932], [3.549, 3.349, 6.405], [0.984, 3.352, 5.555], [3.328, 7.443, 5.663], [8.681, 5.683, 10.555], [2.814, 2.109, 4.082], [6.164, 9.847, 8.314], [3.996, 5.722, 1.114], [1.656, 10.284, 8.889], [0.077, 4.472, 9.348], [2.168, 3.973, 0.099], [4.645, 1.087, 7.444], [4.516, 9.085, 3.938], [8.259, 2.662, 1.43], [3.98, 2.695, 9.127], [10.722, 9.591, 7.047], [3.824, 9.472, 7.18], [8.427, 5.304, 3.026], [1.405, 2.166, 9.115], [2.666, 7.391, 3.025], [10.429, 4.332, 1.208], [8.571, 4.7, 7.396], [6.883, 5.088, 5.272], [4.603, 7.15, 8.085], [7.8, 9.123, 10.439], [7.162, 9.844, 3.463]], "Si": [[0.794, 4.865, 0.146], [3.136, 8.293, 4.254], [5.215, 10.325, 7.095], [8.412, 8.797, 3.604], [7.607, 4.032, 6.215], [10.665, 2.833, 8.956], [5.622, 6.139, 1.284], [2.43, 2.511, 5.584], [3.669, 10.027, 0.654], [5.586, 6.456, 9.158], [10.257, 2.669, 5.866], [3.46, 7.869, 7.222], [8.641, 1.523, 0.34], [5.705, 10.204, 4.082]], "Ta": [[0.6, 8.682, 8.694], [2.769, 1.007, 8.506], [8.485, 4.541, 1.4], [4.016, 3.853, 0.014], [8.813, 5.972, 8.71], [6.349, 10.173, 10.182], [0.364, 10.208, 5.348]]}}, "structure_relaxed_by_dft": {"cubic_cell_side_angstrom": 10.724, "positions_angstrom": {"Al": [[4.868, 2.912, 7.511], [9.362, 9.232, 0.714], [7.195, 6.106, 3.942], [2.668, 7.086, 1.338], [3.846, 1.528, 2.768]], "O": [[5.282, 0.875, 3.489], [9.683, 9.486, 4.352], [3.042, 8.581, 0.525], [10.234, 2.572, 7.513], [2.126, 1.187, 6.593], [1.331, 6.347, 0.462], [3.832, 0.073, 9.898], [7.293, 1.006, 10.315], [1.975, 7.697, 7.974], [6.009, 6.644, 2.724], [10.641, 8.762, 10.339], [6.511, 3.161, 7.05], [8.861, 3.276, 5.458], [9.899, 7.338, 8.141], [5.342, 9.826, 0.892], [1.896, 9.423, 4.676], [9.015, 8.365, 2.146], [5.01, 4.966, 9.353], [4.335, 2.721, 1.453], [3.097, 0.277, 1.778], [5.96, 10.276, 5.717], [8.02, 7.5, 4.506], [9.434, 0.226, 0.962], [5.732, 7.138, 10.665], [10.434, 1.241, 5.18], [6.926, 6.743, 8.428], [6.441, 4.757, 0.949], [9.607, 2.263, 9.971], [3.578, 3.357, 6.435], [1.021, 3.386, 5.553], [3.328, 7.478, 5.672], [8.62, 5.655, 10.454], [2.858, 2.115, 4.103], [6.146, 9.809, 8.303], [3.997, 5.733, 1.119], [1.569, 10.298, 8.786], [0.214, 4.467, 9.382], [2.195, 3.951, 0.244], [4.653, 1.101, 7.485], [4.486, 9.11, 3.934], [8.234, 2.597, 1.415], [4.015, 2.709, 9.179], [10.573, 9.636, 7.014], [3.781, 9.528, 7.193], [8.341, 5.177, 2.942], [1.453, 2.142, 9.182], [2.636, 7.41, 3.052], [10.386, 4.386, 1.193], [8.523, 4.739, 7.454], [6.884, 5.062, 5.285], [4.475, 7.224, 8.166], [7.916, 9.018, 10.399], [7.133, 9.739, 3.461]], "Si": [[0.823, 4.866, 0.18], [3.105, 8.331, 4.264], [5.199, 10.345, 7.101], [8.405, 8.732, 3.582], [7.611, 4.023, 6.244], [0.014, 2.864, 8.996], [5.615, 6.137, 1.276], [2.463, 2.542, 5.597], [3.695, 10.038, 0.658], [5.488, 6.491, 9.171], [10.313, 2.705, 5.901], [3.398, 7.93, 7.218], [8.703, 1.476, 0.337], [5.706, 10.196, 4.084]], "Ta": [[0.524, 8.719, 8.605], [2.761, 0.982, 8.49], [8.44, 4.463, 1.312], [4.029, 3.847, 0.056], [8.644, 6.103, 8.667], [6.472, 10.065, 10.147], [0.307, 10.213, 5.325]]}}, "run_times": ["a learned potential's quench at 7 K/ps in LAMMPS, 4 melts to a run, 4 runs (400 atoms): 2,677 to 4,066 s each on 4 vCPUs (AMD EPYC, Intel Xeon).", "a learned potential's quench of 6 small cells in LAMMPS (82 atoms): 230 s on 4 vCPUs (AMD EPYC).", "r²SCAN relaxation, 6 runs (79 to 82 atoms): 29 to 65 s each on 16 vCPUs (AMD EPYC, Intel Xeon).", "r²SCAN single point, 6 runs (79 to 82 atoms): 7 to 15 s each on 16 vCPUs (AMD EPYC).", "HSE06 single point, 6 runs (79 to 82 atoms): 14 to 36 s each on 16 vCPUs (AMD EPYC, Intel Xeon)."]}